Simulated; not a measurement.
{"series": "Covers on the 3.07 nm (111) film of CoSi2 (fluorite) with both faces ending in Si that, as cut, lies 0.77 Å above the next layer, of Co", "what_changes": "the element on its upper face, at 8.2 atoms per nm²", "about": "These values are gathered from the members' own records, and the series may have further members that aren't given here. A pair of members is compared in the methods that have both. The methods disagree on it if two put it in opposite orders, each by more than any stated margin, and it's otherwise too close to tell if one is within that margin. Signs are counted likewise. A percentage is null where the mean size is within the margin. Agreement between methods doesn't show that they're right.", "quantities": [{"quantity": "the change in the ballistic conductance along [10-1], in % of the bare film's", "methods_and_checks": [{"for": ["F", "H", "O"], "about": "Plane-wave DFT in VASP, for perfect, free-standing cuts through the crystal, relaxed in r²SCAN, and scaled to each other method's lattice. The cover has one atom in each repeat of the bare film, or 8.2 per nm². It's perfectly ordered, so it changes the bands but scatters nothing. Its atoms lie 3.8 Å apart, in rows that are 3.3 Å apart and run at 60° to [10-1] and 30° to [1-21]. Sizes are nominal. The ballistic conductance counts the open channels at 300 K, and isn't a resistivity. It hasn't been checked against measurements."}, {"for": ["N"], "about": "Plane-wave DFT in VASP, for perfect, free-standing cuts through the crystal, relaxed in r²SCAN, and scaled to each other method's lattice. The cover has one atom in each repeat of the bare film, or 8.2 per nm². It's perfectly ordered, so it changes the bands but scatters nothing. Its atoms lie 3.8 Å apart, in rows that are 3.3 Å apart and run at 0° to [10-1] and 90° to [1-21]. Sizes are nominal. The ballistic conductance counts the open channels at 300 K, and isn't a resistivity. It hasn't been checked against measurements."}], "members": [{"member": "F", "r²SCAN": -7.0, "PBEsol": -7.0, "RPBE": -7.0}, {"member": "H", "r²SCAN": -8.0, "PBEsol": -7.0, "RPBE": -8.0}, {"member": "N", "note": "In r²SCAN the cover is unstable to its molecules at this coverage.", "r²SCAN": -8.0, "PBEsol": -8.0, "RPBE": -8.0}, {"member": "O", "r²SCAN": -1.0, "PBEsol": -1.0, "RPBE": -1.0}], "agreement": {"margin": 3.0, "all methods": {"on_each_member's_sign": {"agree": 3, "disagree": 0, "too_close_to_tell": 1}, "on_each_pair's_order": {"agree": 3, "disagree": 0, "too_close_to_tell": 3}}, "PBEsol against r²SCAN": {"on_each_member's_sign": {"agree": 3, "disagree": 0, "too_close_to_tell": 1}, "on_each_pair's_order": {"agree": 3, "disagree": 0, "too_close_to_tell": 3}, "mean_difference": 0.25, "mean_absolute_difference_as_percent_of_the_mean_size": 4.2, "mean_absolute_difference_in_changes_between_members_as_percent_of_their_mean_size": 13.6}, "RPBE against r²SCAN": {"on_each_member's_sign": {"agree": 3, "disagree": 0, "too_close_to_tell": 1}, "on_each_pair's_order": {"agree": 3, "disagree": 0, "too_close_to_tell": 3}, "mean_difference": 0.0, "mean_absolute_difference_as_percent_of_the_mean_size": 0.0, "mean_absolute_difference_in_changes_between_members_as_percent_of_their_mean_size": 0.0}}}, {"quantity": "the change in the ballistic conductance along [1-21], in % of the bare film's", "methods_and_checks": [{"for": ["F", "H", "O"], "about": "Plane-wave DFT in VASP, for perfect, free-standing cuts through the crystal, relaxed in r²SCAN, and scaled to each other method's lattice. The cover has one atom in each repeat of the bare film, or 8.2 per nm². It's perfectly ordered, so it changes the bands but scatters nothing. Its atoms lie 3.8 Å apart, in rows that are 3.3 Å apart and run at 60° to [10-1] and 30° to [1-21]. Sizes are nominal. The ballistic conductance counts the open channels at 300 K, and isn't a resistivity. It hasn't been checked against measurements."}, {"for": ["N"], "about": "Plane-wave DFT in VASP, for perfect, free-standing cuts through the crystal, relaxed in r²SCAN, and scaled to each other method's lattice. The cover has one atom in each repeat of the bare film, or 8.2 per nm². It's perfectly ordered, so it changes the bands but scatters nothing. Its atoms lie 3.8 Å apart, in rows that are 3.3 Å apart and run at 0° to [10-1] and 90° to [1-21]. Sizes are nominal. The ballistic conductance counts the open channels at 300 K, and isn't a resistivity. It hasn't been checked against measurements."}], "members": [{"member": "F", "r²SCAN": -8.0, "PBEsol": -8.0, "RPBE": -8.0}, {"member": "H", "r²SCAN": -9.0, "PBEsol": -8.0, "RPBE": -8.0}, {"member": "N", "note": "In r²SCAN the cover is unstable to its molecules at this coverage.", "r²SCAN": -8.0, "PBEsol": -8.0, "RPBE": -8.0}, {"member": "O", "r²SCAN": -7.0, "PBEsol": -7.0, "RPBE": -7.0}], "agreement": {"margin": 3.0, "all methods": {"on_each_member's_sign": {"agree": 4, "disagree": 0}, "on_each_pair's_order": {"agree": 0, "disagree": 0, "too_close_to_tell": 6}}, "PBEsol against r²SCAN": {"on_each_member's_sign": {"agree": 4, "disagree": 0}, "on_each_pair's_order": {"agree": 0, "disagree": 0, "too_close_to_tell": 6}, "mean_difference": 0.25, "mean_absolute_difference_as_percent_of_the_mean_size": 3.1, "mean_absolute_difference_in_changes_between_members_as_percent_of_their_mean_size": null}, "RPBE against r²SCAN": {"on_each_member's_sign": {"agree": 4, "disagree": 0}, "on_each_pair's_order": {"agree": 0, "disagree": 0, "too_close_to_tell": 6}, "mean_difference": 0.25, "mean_absolute_difference_as_percent_of_the_mean_size": 3.1, "mean_absolute_difference_in_changes_between_members_as_percent_of_their_mean_size": null}}}]}